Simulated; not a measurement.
{"formula": "FrBr2", "space_group": "I4/mmm", "property": "effective masses", "method": {"name": "r²SCAN+rVV10 without spin–orbit coupling or phonons, as the bare bands' conductivity masses, averaged over each edge's carriers at 300 K", "program": "The DFT code and BoltzTraP2 26.3.1", "known_error": "In our tests against HSE06 with spin–orbit coupling, r²SCAN's mean masses were 8% off for the electrons of 12 semiconductors and 13% off for the holes of nine, which were mostly too light."}, "notes": ["A carrier's mass is the harmonic mean over directions.", "The distance to the next band is the least at one k-point, among the states within 0.1 eV of the edge.", "Spin–orbit coupling on its heavy atoms can change the masses markedly.", "Coordinates of k are in the reciprocal axes of the conventional cell.", "The remaining notes are on the crystal's structure and ground state.", "Nearly all the compounds of Fr from which the hull is built are copies of like elements' compounds, so a missing competing phase is likelier than usual.", "The gap of a halide in r²SCAN+rVV10 is typically 25 to 35% too narrow, by our tests."], "values": {"electron_mass_mₑ": 1.5, "electron_masses_by_direction_mₑ": {"in the ab plane": 6.8, "along c": 0.59}, "electron_density_of_states_mass_mₑ": 2.3, "effective_density_of_conduction_states_at_300_K_per_cm3": 8.7e+19, "conduction_bottom_at": "zone-boundary point k = (0, 0, 1)", "distance_to_the_next_conduction_band_eV": 2.18, "hole_mass_mₑ": 1.1, "hole_masses_by_direction_mₑ": {"in the ab plane": 8.1, "along c": 0.41}, "hole_density_of_states_mass_mₑ": 4.7, "effective_density_of_valence_states_at_300_K_per_cm3": 2.6e+20, "valence_top_at": "near k = (0.22, 0.01, 1)", "distance_to_the_next_valence_band_eV": 0.14}, "structure": {"cell": {"a": 4.938, "c": 21.842}, "sites": [["Fr", "4e", 0, 0, 0.1422], ["Br", "4e", 0, 0, 0.3089], ["Br", "4e", 0, 0, 0.4427]], "relaxed_in": "r²SCAN+rVV10", "starting_structure": "a guess, made by putting other elements into another crystal's structure, with its cell estimated from like compounds, by learned potentials and a fit to DFT's volumes"}, "ground_state": {"method": "r²SCAN+rVV10", "program": "dft", "energy_above_hull_meV_per_atom": 30, "magnetic_order": "none"}, "notes_on_the_results": {"notes": ["The remaining notes are on the crystal's structure and ground state.", "The crystal's relaxation began in space group P-1 with 6 atoms in the primitive cell, and ended within 0.03 Å of the higher symmetry of space group I4/mmm."]}, "run_times": {"this_property": ["r²SCAN+rVV10 single point with band energies, 5 runs (6 atoms, 50 k-points): from 8 s (bands at 106 k-points) to 14 s (bands at 320 k-points) on 16 vCPUs (AMD EPYC), summing to 61 s.", "r²SCAN+rVV10 single point with band energies (6 atoms, 50 k-points, bands at 1 k-point): 20 s on 4 vCPUs (AMD EPYC).", "BoltzTraP2, band interpolation and Boltzmann transport (6 atoms, 4 bands, 624 irreducible k-points): 10 s on 4 vCPUs (Intel Xeon).", "Together these used 18 vCPU-minutes."]}}